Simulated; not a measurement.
{"formula": "Fr2NbCl6", "space_group": "Fm-3m", "property": "magnetic ordering temperature, exchange couplings and magnons", "method": {"name": "r²SCAN+rVV10 fit to collinear orders' energies, with a classical Monte Carlo", "program": "The DFT code and UppASD 6.0.2", "known_error": "On insulators in our tests, it came within a quarter of the measured ordering temperature for 8 of 17, and was mostly too high."}, "notes": ["These values belong to the calculated collinear order, which may well not be the real one, and another order would have others.", "The couplings are from the energies of collinear orders, with the relaxed crystal held. 8 runs were made, in cells of up to 36 atoms. The k-meshes have 16 to 36 points. The order's distortion, which is averaged out of the structure, is left out of these runs too. It lowers the calculated order, so the model can understate that order's stability and its ordering temperature.", "The Curie–Weiss temperature is much rougher than an ordering temperature, and can have the wrong sign where couplings compete.", "With the same couplings, quantum spins S would have mean-field and Curie–Weiss temperatures (S + 1)/S times as large as these classical ones.", "The values leave out spin–orbit coupling.", "The remaining notes are on the crystal's structure and ground state.", "Nearly all the compounds of Fr from which the hull is built are copies of like elements' compounds, so a missing competing phase is likelier than usual.", "Without a U, the gap in r²SCAN+rVV10 of a compound with moments on an open d shell can be several times too narrow.", "r²SCAN+rVV10 can choose the wrong magnetic order, or give one to a crystal that really has none."], "caution": "Some of these results are doubtful; see the notes after them.", "values": {"curie_temperature_K": null}, "structure": {"cell": {"a": 10.376}, "sites": [["Fr", "8c", 0.25, 0.25, 0.25], ["Nb", "4a", 0, 0, 0], ["Cl", "24e", 0.234, 0, 0]], "relaxed_in": "r²SCAN+rVV10", "starting_structure": "a guess, made by putting other elements into another crystal's structure, with its cell estimated from like compounds, by learned potentials and a fit to DFT's volumes"}, "ground_state": {"method": "r²SCAN+rVV10", "program": "dft", "energy_above_hull_meV_per_atom": 0, "magnetic_order": "ferromagnetic"}, "notes_on_the_results": {"notes": ["The fit is too poor for any of the figures below to be given as a value. Such a misfit comes from couplings of more than two spins, from orbitals that are filled differently in different orders, or from longer couplings than could be fitted.", "They are fitted to E = −Σ J e·e over pairs of unit vectors, so a positive J favours parallel spins. There is 1 coupling, out to 7.3 Å, which takes in those of longer bonds. The fit misses the energies by 35 meV per spin, where those energies span 120 meV per spin. The spins are Nb 1.0 μB, by the orders' net moments.", "The chief couplings in meV, each with the first atom's number of such neighbours: Nb–Nb −10.5 (12 at 7.34 Å).", "All of one atom's couplings add up to: Nb −126 meV.", "Cooled in UppASD, the model ends in a spiral or canted state, 84 meV per spin below this order. In that state the Nb–Nb pairs at 7.34 Å that are parallel in this order have a mean cosine of −0.33.", "In a classical Monte Carlo (UppASD) the cooled state orders at 56 K, against 162 K in mean field. That state isn't the collinear order that was calculated. In one direction its order has next to no stiffness, since its layers or chains are hardly coupled or since couplings cancel, and a lone layer or chain of such spins never quite orders. So the Monte Carlo's figure is only an estimate: the temperature at which the order spreads across the finite sample that was simulated, or across one of its layers. Whether and where the real crystal orders would depend on its anisotropy and on quantum fluctuations, which are left out. The Curie–Weiss temperature is −487 K for these classical spins.", "The remaining notes are on the crystal's structure and ground state.", "A distortion to a lower symmetry strains the crystal by up to 0.5% and shifts atoms by up to 0.02 Å, which is averaged out in the structure that is given."]}, "run_times": {"this_property": ["r²SCAN+rVV10 single point, 4 runs (18 atoms, spin-polarised): from 75 s (36 k-points) to 2.5 min (32 k-points) on 4 vCPUs (Intel Xeon), summing to 7.7 min.", "r²SCAN+rVV10 single point, 4 runs (36 atoms, 16 k-points, spin-polarised): 99 s to 4.2 min each on 16 vCPUs (Intel Xeon), summing to 11 min.", "UppASD, classical Heisenberg Monte Carlo temperature scan with the model's ground state (1 spin and 6 couplings per cell, supercells of some thousands of spins): 48 s on 16 vCPUs (AMD EPYC).", "Together these used 3.7 vCPU-hours."]}}